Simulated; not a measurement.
{"formula": "BaLa2Te4", "space_group": "Pnma", "property": "Bader charges", "method": {"name": "r²SCAN+rVV10, with Bader's analysis of the density", "program": "our DFT code", "known_error": "In our tests on over 100 crystals, our DFT code's and VASP's mean charges of an element differed by 0.01 e in the median, and by about 0.3 e at most, in perchlorates, where our DFT code's match a calculation with all the electrons."}, "notes": ["Sites are numbered by element in the order of the structure's list, and are given only where an element's atoms differ by 0.05 e or more.", "A Bader charge is not an oxidation state: in a salt it's usually smaller, and in an alloy it also counts how the atoms share the space.", "Our own script averages the atoms' charges, and gives any maximum of the density on a bond between two like atoms of a non-metal or metalloid to those atoms.", "The values leave out spin–orbit coupling.", "The remaining notes are on the crystal's structure and ground state.", "Without spin–orbit coupling, a narrow gap in r²SCAN+rVV10 of a compound of Sb, Te, Hg or Tl can be too wide as well as too narrow.", "With spin–orbit coupling a gap in r²SCAN+rVV10 is usually too narrow, so it needn't be nearer the real one than the gap without."], "caution": "The crystal's structure or ground state is in some doubt; see the notes after the results.", "values": {"mean_charges_e": {"Ba": 1.42, "La": 1.74, "Te": -1.22}, "charges_of_unlike_sites_e": {"Te1": -1.29, "Te2": -1.21, "Te3": -1.2, "Te4": -1.19}, "mean_basin_volumes_Å3": {"Ba": 28.9, "La": 23.9, "Te": 46.5}}, "structure": {"cell": {"a": 13.235, "b": 4.724, "c": 16.796}, "sites": [["Ba", "4c", 0.2355, 0.25, 0.1588], ["La", "4c", 0.3923, 0.25, 0.4013], ["La", "4c", 0.4392, 0.25, 0.894], ["Te", "4c", 0.1558, 0.25, 0.5103], ["Te", "4c", 0.2274, 0.25, 0.8101], ["Te", "4c", 0.4394, 0.25, 0.5879], ["Te", "4c", 0.495, 0.25, 0.2188]], "relaxed_in": "r²SCAN+rVV10", "starting_structure": "a guess, made by putting other elements into another crystal's structure, and relaxing or resizing it with learned potentials"}, "ground_state": {"method": "r²SCAN+rVV10", "program": "our DFT code", "energy_above_hull_meV_per_atom": 17, "magnetic_order": "none"}, "notes_on_the_results": {"notes": ["The remaining notes are on the crystal's structure and ground state.", "The crystal lies 17 meV per atom above another structure of this formula, one built by analogy in space group I-42d.", "The ground state's band edges weren't searched for again with spin–orbit coupling, so its gap with that may be too wide."]}, "run_times": {"this_property": ["Our DFT code, r²SCAN+rVV10 single point with Bader charges (28 atoms, 48 k-points): 55 s on 16 vCPUs (AMD EPYC)."]}}